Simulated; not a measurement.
{"property": "nucleation of a metal on a surface: a small cluster, flat against heaped", "metal": "Bi", "atoms": 4, "substrate": "bare GaN(10-10)", "series": ["Bi clusters on bare GaN(10-10), by the number of atoms", "Clusters of 4 atoms on bare GaN(10-10), by the metal", "Clusters of 4 Bi atoms, by the substrate"], "slab": "The slab was cut from the bulk crystal, with 4 bilayers and a bare, relaxed back. The lowest 2 are held. Its cell has 96 atoms.", "method": "Plane-wave PAW DFT, with a dipole correction, a 2×2 k-mesh and 0.03 eV of Gaussian smearing, from which the energies are extrapolated to none. r²SCAN+rVV10 (cutoff 510 eV) chose the structures. PBEsol (510 eV) and rev-vdW-DF2 (510 eV) relaxed those again wherever they give a value, with no wider search. All are on r²SCAN+rVV10's lattice. HSE06+D3(BJ) (510 eV) gives single points on r²SCAN+rVV10's structures. In the DFT code each final energy had a search for lower electronic states with collinear spins, which doesn't try every magnetic order. There is no spin–orbit, zero-point or thermal term, and no vibrations were calculated. The free atom is in each method's lowest state, which needn't be the real atom's.", "search": "The learned potentials PET-MAD-S v1.6.0 and PET-OMat-S v1.0.0 (with D3) and a third one relaxed 530 random, grown and altered starts, and any that split or came within 4.3 Å of its periodic image was dropped. r²SCAN+rVV10 at 450 eV on a 1×1 k-mesh shifted off Γ began to relax 20 of their low structures, and went on with 4, of which 2 had the full settings. A potential also chose some of the relaxations' steps, but every structure here ends on DFT's own forces (at most 0.06 eV/Å, or 0.08 in the other relaxed methods).", "definitions": "A cluster is heaped if an atom sits on top of others, or stands over 1.2 Å above one and clearly further from the slab, so an upright one counts. Any other is called flat, and can be tilted, puckered or even three-dimensional. Either may be a saddle. One under which a bond of the slab has parted counts apart, as reacted. Reactions, alloying and defects weren't searched for. But for their difference, the energies are of the lower of flat and heaped, and a positive binding is a gain.", "known_errors": "This method missed our own marks against measurements. In r²SCAN+rVV10, dimers' binding on metals had a median error of 47% (0.09 eV; always guessing the measured median gives 34%), too strong in 6 of 14, with the right sign in 10 of 11 changes over 0.1 eV. Lone atoms' binding, nearly all on metals, had a median error of 26% (0.53 eV; always guessing the measured median gives 15%), too strong in 21 of 26, with the right sign in 48 of 62 changes over 0.1 eV. Whether the flat cluster of six is the lower gave the observed wetting in 50 of 59 pairs, and wrongly said 'wets' in 9 and 'does not wet' in 0, while guessing that metals alone are wetted gets 50. No nitride, silica or passivated face was among these. A search of twice the effort from another seed, on 25 random pairs of this sort, ended over 0.1 eV lower for 8 of 129 structures and as much higher for 1 (by at most 1.2 eV, or 11% of that one's binding against free atoms). It found 6 forms that the first hadn't, and missed 3. With a denser mesh (and a metal one layer thicker) or a wider sheet, the binding per atom of 12 clusters of four against free atoms moved by at most 0.09 eV (2%). Heaped less flat moved by at most 0.11 eV (10% of its mean size), but for one case whose new search missed the lowest heap, by 2.0 eV.", "energies_eV": {"heaped less flat, for the whole cluster (positive if flat is lower)": {"r²SCAN+rVV10": 0.97, "PBEsol": 0.82, "rev-vdW-DF2": 0.97, "HSE06+D3(BJ)": 1.16}, "binding per atom, against lone adatoms": {"r²SCAN+rVV10": 0.85, "PBEsol": 1.0, "rev-vdW-DF2": 0.92, "HSE06+D3(BJ)": 0.95}, "binding of the last atom, against a lone adatom": {"r²SCAN+rVV10": 1.66, "PBEsol": 1.81, "rev-vdW-DF2": 1.75}, "binding per atom, against free atoms": {"r²SCAN+rVV10": 2.95, "PBEsol": 3.21, "rev-vdW-DF2": 3.19, "HSE06+D3(BJ)": 3.25}, "binding against two clusters, of 2 and 2 atoms": {"r²SCAN+rVV10": 0.79, "PBEsol": 0.81, "rev-vdW-DF2": 0.75, "HSE06+D3(BJ)": 0.92}}, "agreement_on_the_sign": {"heaped less flat, for the whole cluster (positive if flat is lower)": "all 4 methods agree", "binding per atom, against lone adatoms": "all 4 methods agree"}, "structures_in_r²SCAN+rVV10": {"surface_cell_ang": [[10.85, 0.0], [-4.94, 9.09]], "flat": {"shape": "a line", "raised_atoms": 0, "distances_between_neighbours_ang": [3.08, 3.08, 3.5], "each_atom's_nearest_in_the_slab_ang": ["N 2.27", "N 2.30", "N 2.30", "N 2.27"], "heights_over_the_clean_slab's_highest_atom_but_H_ang": [1.99, 2.02, 2.02, 1.99], "largest_move_of_a_slab_atom_but_H_ang": 0.42, "bader_charge_e": 1.12, "atoms'_Hirshfeld_moments_muB": [0.0, 0.0, 0.0, 0.0], "moment_of_the_cell_muB": 0.0, "highest_filled_and_lowest_empty_level_on_the_mesh_from_the_vacuum_eV": [-4.46, -3.24], "binding_within_the_cluster_lifted_off_and_frozen_eV": 3.74, "binding_of_that_frozen_cluster_to_the_slab_eV": 8.08, "distance_to_its_periodic_image_ang": 5.2, "atoms_from_its_middle_ang": ["Bi -4.23 -2.31 -0.01", "Bi -1.54 -0.82 0.01", "Bi 1.53 0.85 0.01", "Bi 4.25 2.29 -0.01"], "nearest_slab_atoms_ang": ["N 4.75 1.24 -1.97", "N -3.63 -3.31 -1.97", "N -0.87 -1.77 -1.98", "N 1.96 -0.23 -1.98", "Ga -5.15 -0.48 -1.88", "Ga 3.21 4.06 -1.88", "Ga -2.41 1.06 -1.91", "Ga 0.42 2.60 -1.91", "Ga 5.91 2.56 -2.86", "Ga -5.37 -3.57 -2.86", "Ga 3.07 1.11 -2.93", "Ga -2.60 -1.97 -2.93"]}, "heaped": {"shape": "three-dimensional", "raised_atoms": 1, "distances_between_neighbours_ang": [2.94, 2.99, 2.99, 3.12], "each_atom's_nearest_in_the_slab_ang": ["N 2.23", "N 2.23", "Ga 2.79, Ga 2.79", "N 4.15"], "heights_over_the_clean_slab's_highest_atom_but_H_ang": [1.97, 1.97, 2.26, 3.87], "largest_move_of_a_slab_atom_but_H_ang": 0.44, "bader_charge_e": 0.77, "atoms'_Hirshfeld_moments_muB": [0.0, 0.0, 0.0, 0.0], "moment_of_the_cell_muB": 0.0, "highest_filled_and_lowest_empty_level_on_the_mesh_from_the_vacuum_eV": [-4.66, -3.09], "binding_within_the_cluster_lifted_off_and_frozen_eV": 5.55, "binding_of_that_frozen_cluster_to_the_slab_eV": 5.29, "distance_to_its_periodic_image_ang": 6.4, "atoms_from_its_middle_ang": ["Bi 0.67 2.03 -0.55", "Bi -2.07 0.55 -0.55", "Bi 1.29 -2.37 -0.26", "Bi 0.11 -0.21 1.35"], "nearest_slab_atoms_ang": ["N -1.52 -0.49 -2.45", "N 1.24 1.01 -2.45", "Ga -0.51 -2.20 -2.38", "Ga 2.12 -0.77 -2.38", "Ga -0.36 3.95 -2.70", "Ga -3.11 2.46 -2.70", "N 1.09 -2.00 -3.51", "Ga -3.25 -0.73 -3.37", "Ga 2.38 2.32 -3.37", "Ga -0.43 0.79 -3.44"]}}, "states_in_HSE06+D3(BJ)": {"flat": {"moment_of_the_cell_muB": 0.0, "highest_filled_and_lowest_empty_level_on_the_mesh_from_the_vacuum_eV": [-4.67, -2.86]}, "heaped": {"moment_of_the_cell_muB": 0.0, "highest_filled_and_lowest_empty_level_on_the_mesh_from_the_vacuum_eV": [-4.87, -2.87]}, "clean slab": {"band_edges_from_the_vacuum_on_a_2x2_mesh_through_Gamma_eV": [-6.27, -3.46]}, "D3's_part_of_heaped_less_flat_which_can_jump_with_coordination_eV": 0.31}, "lone_adatom": {"binding_against_the_free_atom_eV": {"r²SCAN+rVV10": 2.1, "PBEsol": 2.21, "rev-vdW-DF2": 2.27, "HSE06+D3(BJ)": 2.3}, "in_r²SCAN+rVV10": {"each_atom's_nearest_in_the_slab_ang": ["N 2.29"], "heights_over_the_clean_slab's_highest_atom_but_H_ang": [2.0], "largest_move_of_a_slab_atom_but_H_ang": 0.41, "bader_charge_e": 0.33, "atoms'_Hirshfeld_moments_muB": [0.8], "moment_of_the_cell_muB": 1.0, "highest_filled_and_lowest_empty_level_on_the_mesh_from_the_vacuum_eV": [-4.99, -3.6]}}, "free_atom's_unpaired_electrons": {"r²SCAN+rVV10": 3.0, "PBEsol": 3.0, "rev-vdW-DF2": 3.0, "HSE06+D3(BJ)": 3.0}, "clean_slab_in_r²SCAN+rVV10": {"band_edges_from_the_vacuum_on_a_2x2_mesh_through_Gamma_eV": [-5.87, -3.91]}, "other_runs": "Those of the lone adatom, the clean slab and the other references are in this pair's record of two atoms, and each smaller cluster's in its own.", "run_times": ["relaxations with a learned potential, and not DFT, 5 runs (100 atoms): 1 to 13 s each on one shared H100.", "search for a cluster's structures on the learned potential PET-MAD-S v1.6.0 (100 atoms): 625 s on 8 vCPUs (AMD EPYC).", "search for a cluster's structures on the learned potential PET-OMat-S v1.0.0 (100 atoms): 482 s on 8 vCPUs (AMD EPYC).", "r²SCAN+rVV10 points of a first look at a cluster, in the DFT code, 8 runs (100 atoms): 10 to 17 s each on one H100.", "r²SCAN+rVV10 points of a first look at a cluster (first steps chosen on PET-OMat-S v1.0.0, corrected to them), in the DFT code, 7 runs (100 atoms): 17 to 24 s each on one H100.", "r²SCAN+rVV10 points of a first look at a cluster (first steps chosen on PET-MAD-S v1.6.0, corrected to them), in the DFT code, 5 runs (100 atoms): 18 to 34 s each on one H100.", "r²SCAN+rVV10 points that relax a cluster, in the DFT code, 2 runs (100 atoms): 8 to 10 s each on one H100.", "r²SCAN+rVV10 points that relax a cluster (first steps chosen on PET-OMat-S v1.0.0, corrected to them), in the DFT code (100 atoms): 13 s on one H100.", "r²SCAN+rVV10 points that relax a cluster, with the search for lower states, in the DFT code, 2 runs (100 atoms): 15 s each on one H100.", "PBEsol points that relax a cluster, with the search for lower states, in the DFT code, 2 runs (100 atoms): 15 to 34 s each on one H100.", "rev-vdW-DF2 points that relax a cluster, with the search for lower states, in the DFT code, 2 runs (100 atoms): 23 to 26 s each on one H100.", "HSE06+D3(BJ) single point of a cluster on its slab, with the search for lower states, in the DFT code, 2 runs (100 atoms): 44 to 47 s each on one H100.", "r²SCAN+rVV10 single points of a cluster lifted off its slab, with the search for lower states, in the DFT code, 2 runs (4 atoms): 12 to 13 s each on one H100."]}